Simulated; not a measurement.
{"formula": "LaFeN3", "space_group": "P-1", "property": "Bader charges", "method": {"name": "r²SCAN, with Bader's analysis of the density", "program": "our DFT code", "known_error": "In our tests on over 100 crystals, our DFT code's and VASP's mean charges of an element differed by 0.01 e in the median, and by about 0.3 e at most, in perchlorates, where our DFT code's match a calculation with all the electrons."}, "notes": ["Sites are numbered by element in the order of the structure's list, and are given only where an element's atoms differ by 0.05 e or more.", "A Bader charge is not an oxidation state: in a salt it's usually smaller, and in an alloy it also counts how the atoms share the space.", "Our own script averages the atoms' charges, and gives any maximum of the density on a bond between two like atoms of a non-metal or metalloid to those atoms.", "Electrons between the atoms, as in an electride, count as an atom's unless the density has a maximum there.", "The remaining notes are on the crystal's structure and ground state.", "r²SCAN can give a metal moments that are too large, or that the real one lacks, and can choose the wrong order."], "caution": "The crystal's structure or ground state is in some doubt; see the notes after the results.", "values": {"mean_charges_e": {"La": 1.93, "Fe": 1.11, "N": -1.02}, "charges_of_unlike_sites_e": {"N1": -0.81, "N2": -0.74, "N3": -1.49}, "mean_basin_volumes_Å3": {"La": 19.1, "Fe": 10.4, "N": 12.2}}, "structure": {"cell": {"a": 4.065, "b": 5.432, "c": 6.404, "alpha": 72.73, "beta": 82.2, "gamma": 79.83}, "sites": [["La", "2i", 0.2243, 0.1717, 0.2332], ["Fe", "2i", 0.3606, 0.3914, 0.6682], ["N", "2i", 0.0026, 0.2925, 0.8445], ["N", "2i", 0.3, 0.7291, 0.0871], ["N", "2i", 0.3612, 0.7465, 0.5422]], "relaxed_in": "r²SCAN", "starting_structure": "a guess, made by putting other elements into another crystal's structure, and relaxing or resizing it with learned potentials"}, "ground_state": {"method": "r²SCAN", "program": "our DFT code", "energy_above_hull_meV_per_atom": 150, "magnetic_order": "antiferromagnetic"}, "notes_on_the_results": {"notes": ["The remaining notes are on the crystal's structure and ground state.", "The crystal's relaxation began in space group C2/m with 10 atoms in the primitive cell, and didn't keep that symmetry.", "The pattern of the opposed spins is in doubt, since the order that was lowest in rougher runs seems to lack a change of structure by which the ground state gained.", "Against the structure on which the magnetic orders were first compared, the lowest one's relaxation strains the crystal by up to 13.3% and shifts atoms by up to 0.45 Å.", "The ground state's bands, in r²SCAN, touch or overlap only slightly, and that functional can close a real gap."]}, "run_times": {"this_property": ["Our DFT code, r²SCAN single point with Bader charges (20 atoms, 324 k-points, spin-polarised): 78 s on 16 vCPUs (AMD EPYC)."]}}